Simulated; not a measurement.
{"material": "R-3m Bi₂Te₂S(0001) on R-3m RbYS₂(0001)", "family": "junctions of semiconductors and insulators", "design": {"substrate": "RbYS2", "film": "Bi2Te2S", "fit": 1}, "method": "One abrupt interface between two stoichiometric slabs in vacuum, at 0 K, with the film strained to the substrate. Indices are on the axes of each space group's standard setting. Each crystal was relaxed beforehand in r²SCAN+rVV10 in VASP. The learned potential PET-MAD ranked its faces and endings, and with D3 chose the arrangement, and but for magnetic metals and some other magnets set the film's thinning and inner displacements and each slab's far face, which DFT holds as they are. r²SCAN+rVV10 in our DFT code (PAW, 480 eV, dipole correction) relaxed up to 6 Å on each side of the interface, and the same atoms of each slab alone, for up to three pairs of endings. The values are those of the pair with the highest work of separation less the cost of its two cuts, which is the potential's less what the bare slabs gain in DFT. Band edges are those of the unstrained bulk crystals in HSE06, plus any spin–orbit shift, lined up by the atoms' potentials in each slab's middle, and followed to the interface along any field there. The spin–orbit shifts of Bi₂Te₂S are HSE06's own, on that build. They're how far the whole zone's edges move, against the mean potential, when the coupling is turned on. The spin–orbit shifts of RbYS₂ are from r²SCAN in VASP. For RbYS₂, VASP's first run ended with a residual of over 0.02 in its density, so the shifts are a second's, which left the kinetic energy's density unmixed.", "check_against_measurements": {"summary": "The valence offsets were compared with published measurements on 103 pairs, whatever face was measured, and the conduction offsets on 40, many of them derived from measured gaps. They were 0.91 and 0.93 eV off (root mean square). Half of the valence offsets were within 0.38 eV, but 19 missed by over 1 eV, and the worst by 3.9 eV. Sorted afterwards, those with a face that is said to be made neutral by a partly filled plane, or with a warning of a field, did no better than predicting no change, and those with a gap of over 6 eV were about 1.2 eV off. The work and the dipole are unchecked. About a fifth of the library was added after this comparison: most of its magnets, ordered alloys and semimetals, every crystal of over 24 atoms, and those with Pr, Nd or a noble gas.", "properties": {"valence offset": {"bar": "missed, with a mean error in a change of 0.92 eV, against a bar of 0.35 and 1.76 for predicting no change", "least_change_taken_as_resolved": "0.95 eV"}, "conduction offset": {"bar": "missed, with a mean error in a change of 0.70 eV, against a bar of 0.35 and 1.42 for predicting no change", "least_change_taken_as_resolved": "0.95 eV"}}}, "known_limit": "Our DFT code often warns that a k-mesh, which is shifted off Γ, lacks the crystal's symmetry. For 107 bulk crystals with that warning, the HSE06 gaps were within 0.1 eV of VASP's. Its effect on the slabs is untested.", "warnings": ["Nothing tests how far the two crystals would react in time, or whether this interface could be grown. Other faces, endings or oxygen contents can give very different values."], "caution": "Some of these results are doubtful; see the notes after them.", "substrate": {"formula": "RbYS2", "space_group": "R-3m", "lattice_lengths_A": [4.047, 4.047, 22.85], "face": "(0001)", "cells_in_the_ending": 2, "outer_planes_before_relaxing": "Rb, S₂ at 2.3 Å", "on_the_relaxed_bare_face": "each element's outermost atom lies at a depth of 0.0 Å for Rb, 2.0 Å for S and 3.5 Å for Y", "hse06_gap_eV": 3.23, "r2scan_rvv10_gap_without_spin_orbit_coupling_eV": 2.65, "spin_orbit_coupling_included": true, "bare_ionisation_energy_eV": 2.21, "bare_electron_affinity_eV": -1.01}, "film": {"formula": "Bi2Te2S", "space_group": "R-3m", "lattice_lengths_A": [4.259, 4.259, 30.581], "face": "(0001)", "cells_in_the_ending": 1, "outer_planes_before_relaxing": "Te, Bi at 1.8 Å", "on_the_relaxed_bare_face": "each element's outermost atom lies at a depth of 0.0 Å for Te, 1.9 Å for Bi and 3.7 Å for S", "note": "The lattice lengths are the unstrained crystal's, and the bare levels the strained film's.", "hse06_gap_eV": 0.14, "r2scan_rvv10_gap_without_spin_orbit_coupling_eV": 0.61, "spin_orbit_coupling_included": true, "bare_ionisation_energy_eV": 5.2, "bare_electron_affinity_eV": 5.06}, "fit": "2 cells of Bi₂Te₂S(0001) on 2 of RbYS₂(0001), with [1-210] along [11-20], in 28.4 Å² and 54 atoms; the film is strained by −5.0% and −5.0% in the plane and +5.6% along its normal", "values": {"valence_offset_eV": null, "conduction_offset_eV": null, "work_of_separation_J_per_m2": 0.23, "shortest_distance_across_A": 3.83, "interface_dipole_eV": null, "alignment": null}, "standard_errors": {"valence_offset_eV": null, "conduction_offset_eV": null, "interface_dipole_eV": null}, "definitions": {"valence_offset_eV": "The film's valence edge less the substrate's.", "conduction_offset_eV": "The film's conduction edge less the substrate's.", "work_of_separation_J_per_m2": "The energy to part the interface into two relaxed slabs, with the film still strained.", "shortest_distance_across_A": "The shortest distance between an atom of the substrate and one of the film.", "interface_dipole_eV": "How far joining raises the film's levels against the substrate's, from where a common vacuum level puts them.", "standard_errors": "Rough allowances for tied endings, a field in a slab, charge in r²SCAN's bands or a semimetal's gap on the k-mesh. They aren't statistical, and leave out the method's own error."}, "search": ["the learned potential PET-MAD, with D3's dispersion, relaxed 32 placings, and has a work of separation of 0.44 J/m² for this one", "RbYS₂(0001) is made neutral by a partly filled outer plane, and ends, before relaxing and in 2 cells of its face, in Rb, S₂ at 2.3 Å", "Bi₂Te₂S ends, before relaxing and in one cell of its face, in Te, Bi at 1.8 Å"], "other_endings": [], "bonding": "shortest distance across 3.83 Å (Te–Rb, the film's atom first); contacts within 1.17 times their covalent radii and 0.7 Å of both atoms' shortest: Te–Rb 10.6 per nm² at 3.83–3.87 Å", "structure": {"cell_A": [[-2.024, 3.505, 0.0], [-6.071, -3.505, 0.0], [0.0, 0.0, 69.12]], "symbols": "Rb S S Y Y S S Rb Rb S S Y Y S S Rb Rb S S Y Y S S Rb Te Bi S Bi Te Te Bi S Bi Te Te Bi S Bi Te Te Bi S Bi Te Te Bi S Bi Te Te Bi S Bi Te", "substrate_atoms": 24, "positions_from_the_learned_potential_A": [[-4.07, -0.02, 7.44], [-6.07, -1.16, 9.51], [-2.04, -1.17, 9.48], [-2.01, 1.17, 10.94], [-4.07, -2.35, 10.98], [-4.04, 0.01, 12.45], [-0.02, -0.01, 12.45], [-2.02, -1.17, 14.76], [-6.07, -1.17, 14.76], [-4.05, -2.34, 17.09], [-2.02, 1.17, 17.09], [-0.0, 0.0, 18.57], [-4.05, 0.0, 18.57], [-2.02, -1.17, 20.04], [-6.07, -1.17, 20.04], [-2.02, 1.17, 22.37], [-4.05, -2.34, 22.37], [-4.07, -0.01, 24.61], [-6.06, -3.5, 24.62], [-6.09, -1.18, 26.17], [-2.01, -1.16, 26.12], [-2.04, 1.17, 27.56], [-4.04, -2.33, 27.58], [-4.04, 0.01, 29.73], [-6.04, -1.14, 61.68], [-4.02, 0.03, 59.81], [-4.01, -2.31, 57.97], [-6.04, -1.14, 56.14], [-4.01, 0.03, 54.27], [-4.01, -2.3, 50.92], [-1.99, -1.14, 49.04], [-4.01, 0.03, 47.21], [-4.01, -2.31, 45.38], [-1.99, -1.14, 43.51], [-4.01, 0.03, 40.15], [-4.01, -2.31, 38.28], [-1.99, -1.14, 36.41], [-4.0, 0.04, 34.61], [-4.03, -2.31, 32.73], [-1.99, -1.14, 61.68], [-6.04, -3.47, 59.81], [-1.99, 1.2, 57.97], [-1.99, -1.14, 56.14], [-6.04, -3.48, 54.27], [-1.99, 1.2, 50.92], [-6.03, -1.14, 49.04], [-6.03, -3.47, 47.21], [-1.99, 1.19, 45.38], [-6.04, -1.14, 43.51], [-6.03, -3.47, 40.15], [-1.99, 1.2, 38.28], [-6.03, -1.14, 36.42], [-6.05, -3.48, 34.63], [-1.97, 1.22, 32.71]], "relaxed_positions_A": [[-4.07, -0.02, 7.44], [-6.07, -1.16, 9.51], [-2.04, -1.17, 9.48], [-2.01, 1.17, 10.94], [-4.07, -2.35, 10.98], [-4.04, 0.01, 12.45], [-0.02, -0.01, 12.45], [-2.02, -1.17, 14.76], [-6.07, -1.17, 14.76], [-4.05, -2.34, 17.09], [-2.02, 1.17, 17.09], [0.0, 0.0, 18.57], [-4.05, 0.0, 18.57], [-2.02, -1.17, 20.04], [-6.07, -1.17, 20.04], [-2.02, 1.17, 22.37], [-4.05, -2.34, 22.37], [-4.06, -0.01, 24.69], [-6.06, -3.5, 24.69], [-6.09, -1.18, 26.19], [-2.01, -1.16, 26.16], [-2.03, 1.17, 27.62], [-4.04, -2.33, 27.63], [-4.04, 0.01, 29.7], [-6.05, -1.14, 61.7], [-4.02, 0.03, 59.83], [-4.01, -2.31, 57.99], [-6.04, -1.14, 56.16], [-4.02, 0.03, 54.29], [-4.02, -2.31, 50.94], [-1.99, -1.14, 49.06], [-4.02, 0.03, 47.23], [-4.02, -2.31, 45.4], [-2.0, -1.14, 43.52], [-4.02, 0.03, 40.17], [-4.02, -2.31, 38.3], [-1.99, -1.14, 36.43], [-3.99, 0.04, 34.61], [-4.02, -2.31, 32.76], [-2.0, -1.14, 61.7], [-6.05, -3.48, 59.83], [-1.99, 1.2, 57.99], [-1.99, -1.14, 56.16], [-6.04, -3.48, 54.29], [-1.99, 1.2, 50.94], [-6.04, -1.14, 49.06], [-6.04, -3.48, 47.23], [-1.99, 1.19, 45.4], [-6.04, -1.14, 43.52], [-6.04, -3.47, 40.17], [-1.99, 1.2, 38.3], [-6.04, -1.14, 36.44], [-6.05, -3.48, 34.64], [-1.97, 1.21, 32.74]], "largest_force_eV_per_A": 0.015}, "notes_on_the_results": {"warnings": ["RbYS₂'s bare levels, and so the dipole, are those of its partly filled plane, and may be far from a real surface's. So may the line-up, where the crystals hardly bond.", "Spin–orbit coupling may close or invert Bi₂Te₂S's gap, so its edges may be out by a few tenths of an eV.", "The comparison with measurements had no search of the whole zone, and took every spin–orbit shift from r²SCAN, so it doesn't test how the edges of Bi₂Te₂S are found here."], "why_null": "Values of valence_offset_eV, conduction_offset_eV, interface_dipole_eV and alignment that aren't known to be sound are left out."}, "run_times": ["structure search with the learned potential PET-MAD and D3 (54 atoms): 84 s on 16 vCPUs (AMD EPYC).", "r²SCAN+rVV10 potentials and edges of a bulk crystal in our DFT code, 2 runs (4 to 5 atoms): 6 to 14 s each on 16 vCPUs (AMD EPYC, Intel Xeon).", "HSE06 band edges of a bulk crystal in our DFT code, 2 runs (4 to 5 atoms): 7 to 16 s each on 16 vCPUs (AMD EPYC).", "r²SCAN+rVV10 relaxation of a slab in our DFT code, 3 runs (24 to 54 atoms): 31 to 202 s each on 16 vCPUs (Intel Xeon).", "r²SCAN+rVV10 single point of a slab in our DFT code, 3 runs (24 to 54 atoms): 26 to 396 s each on 16 vCPUs (Intel Xeon).", "HSE06 band edges of RbYS₂, at listed points and over the zone, in our DFT code (4 atoms): 12 s on 16 vCPUs (AMD EPYC).", "HSE06 band edges of Bi₂Te₂S, at listed points and over the zone, in our DFT code (5 atoms): 21 s on 16 vCPUs (Intel Xeon).", "HSE06 band edges of Bi₂Te₂S over the zone, without and with spin–orbit coupling, each started from r²SCAN, in our DFT code (5 atoms): 418 s on 16 vCPUs (Intel Xeon)."]}